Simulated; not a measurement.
{"formula": "LiRaYO3", "space_group": "Cmcm", "property": "orbital make-up of the electronic states", "method": {"name": "r²SCAN, with Löwdin's projections of the states", "program": "our DFT code", "known_error": "In our tests on 61 crystals, our DFT code and VASP agreed within 0.05 eV on a centre and 1 point on a share nine times in ten, but another choice of orbitals often changes a share by 10 to 60% of itself, and typically moves a centre by 0.1 eV, or by 0.3 for an early metal's d and 0.7 for a metal's p."}, "notes": ["Our DFT code projects the states on free atoms' orbitals, made orthogonal by Löwdin's method, and our own script averages over energy, so counts and shares are approximate.", "A shell's centre is the mean energy of the middle 80% of its filled states, over all its element's atoms, and its marks are the means around their 10% and 90% points. Its count includes its share of the bonds, so a formally empty shell has one too.", "What a shell has below the lowest energy that is counted, as in the 2s bands of N, O and F, is left out, so its count can be short.", "Energies are from the valence-band top, and states are counted down to −12 eV. A shell may have gaps between its marks, so its centre is a mean and needn't be a level. Weight in a distant band can pull a mark far out, and the centre too.", "The shares of the highest filled and the lowest empty state are means over any states that are degenerate with them. Those within 0.3 eV can differ, since a flatter band nearby can outweigh that state.", "The rest of the states lies in shells that aren't named, such as most elements' outer s, or in no orbital, as between the atoms. Most metals' empty p shells aren't projected on, so their neighbours' counts and shares take in part of that weight.", "The empty d shell of Ra is projected on for the shares, and not for the counts.", "The d shells of Ra and Y are wide enough to take in part of the neighbours' states, so their weight in the filled states can be too high.", "The values leave out spin–orbit coupling.", "The remaining notes are on the crystal's structure and ground state.", "Nearly all the compounds of Ra from which the hull is built are copies of like elements' compounds, so a missing competing phase is likelier than usual.", "The gap in r²SCAN is typically 20 to 30% too narrow, by our tests."], "structure": {"cell": {"a": 3.535, "b": 11.868, "c": 8.719}, "sites": [["Li", "4c", 0, 0.466, 0.25], ["Ra", "4c", 0, 0.7392, 0.25], ["Y", "4a", 0, 0, 0], ["O", "4c", 0, 0.051, 0.25], ["O", "8f", 0, 0.3827, 0.0634]], "relaxed_in": "r²SCAN", "starting_structure": "a guess, made by putting other elements into another crystal's structure, with its cell estimated from like compounds, by learned potentials and a fit to DFT's volumes"}, "values": {"filled_shells": {"Y 4d": {"electrons_per_atom": 1.3, "centre_eV": -1.78, "lower_mark_eV": -3.3, "upper_mark_eV": -0.9}, "O 2p": {"electrons_per_atom": 5.2, "centre_eV": -1.21, "lower_mark_eV": -2.3, "upper_mark_eV": -0.3}}, "shares_within_0.3_eV_of_the_valence_band_top_percent": {"O 2p": 93, "Ra 6d": 2, "Y 4d": 1, "the rest": 4}, "shares_within_0.3_eV_of_the_conduction_band_bottom_percent": {"Ra 6d": 65, "Y 4d": 28, "O 2p": 2, "the rest": 5}, "shares_of_the_highest_filled_state_percent": {"O 2p": 96, "Ra 6d": 1, "the rest": 4}, "shares_of_the_lowest_empty_state_percent": {"Ra 6d": 66, "Y 4d": 28, "O 2p": 1, "the rest": 5}}, "ground_state": {"method": "r²SCAN", "program": "our DFT code", "energy_above_hull_meV_per_atom": 0, "magnetic_order": "none"}, "run_times": {"this_property": ["Our DFT code, r²SCAN single point with density of states, 2 runs (12 atoms, 192 k-points, 1,792-point k-mesh for the density of states): 32 to 44 s each on 16 vCPUs (Intel Xeon).", "Of these, the runs added for the analysis of the shells (methods run: r²SCAN) used 8.5 vCPU-minutes.", "Of these, the runs added for the analysis of the band edges (methods run: r²SCAN) used 12 vCPU-minutes.", "A calculation may also rest on runs that weren't added for it."]}}